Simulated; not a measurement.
{"material": "Fm-3m GeTe(100) on P6₃/mmc MoTe₂(0001)", "family": "junctions of semiconductors and insulators", "design": {"substrate": "MoTe2", "film": "GeTe Fm-3m", "fit": 1}, "method": "One abrupt interface between two stoichiometric slabs in vacuum, at 0 K, with the film strained to the substrate. Each crystal was relaxed beforehand in r²SCAN+rVV10 in VASP. The learned potential PET-MAD ranked its faces and endings, and with D3 chose the arrangement, and but for a ferromagnet set the film's thinning and inner displacements and each slab's far face, which DFT holds as they are. r²SCAN+rVV10 in our DFT code (PAW, 480 eV, dipole correction) relaxed up to 6 Å on each side of the interface, and the same atoms of each slab alone, for up to three pairs of endings. The values are those of the pair with the highest work of separation less what its two cuts cost in the potential. Band edges are those of the unstrained bulk crystals in HSE06, plus any spin–orbit shift from r²SCAN in VASP, lined up by the atoms' potentials in each slab's middle, and followed to the interface along any field there.", "check_against_measurements": {"summary": "The valence offsets were compared with published measurements on 103 pairs, whatever face was measured, and the conduction offsets on 40, many of them derived from measured gaps. They were 0.91 and 0.93 eV off (root mean square). Half of the valence offsets were within 0.38 eV, but 19 missed by over 1 eV, and the worst by 3.9 eV. Sorted afterwards, those with a face that is said to be made neutral by a partly filled plane, or with a warning of a field, did no better than predicting no change, and those with a gap of over 6 eV were about 1.2 eV off. The work and the dipole are unchecked. About a fifth of the library was added after this comparison: most of its magnets, ordered alloys and semimetals, every crystal of over 24 atoms, and those with Pr, Nd or a noble gas.", "properties": {"valence offset": {"bar": "missed, with a mean error in a change of 0.92 eV, against a bar of 0.35 and 1.76 for predicting no change", "least_change_taken_as_resolved": "0.95 eV"}, "conduction offset": {"bar": "missed, with a mean error in a change of 0.70 eV, against a bar of 0.35 and 1.42 for predicting no change", "least_change_taken_as_resolved": "0.95 eV"}}}, "known_limit": "Our DFT code often warns that a k-mesh, which is shifted off Γ, lacks the crystal's symmetry. For 107 bulk crystals with that warning, the HSE06 gaps were within 0.1 eV of VASP's. Its effect on the slabs is untested.", "warnings": ["Spin–orbit coupling may close or invert GeTe's gap, which these edges don't allow for, so they may be out by a few tenths of an eV.", "Nothing tests whether the two crystals would react, or whether this interface could be grown. Other faces, endings or oxygen contents can give very different values."], "substrate": {"formula": "MoTe2", "space_group": "P6_3/mmc", "lattice_lengths_A": [3.546, 3.546, 14.239], "face": "(0001)", "cells_in_the_ending": 1, "outer_planes_before_relaxing": "Te, Mo at 1.8 Å", "hse06_gap_eV": 1.21, "spin_orbit_coupling_included": true, "bare_ionisation_energy_eV": 5.14, "bare_electron_affinity_eV": 3.93}, "film": {"formula": "GeTe", "space_group": "Fm-3m", "lattice_lengths_A": [5.945, 5.945, 5.945], "face": "(100)", "cells_in_the_ending": 1, "outer_planes_before_relaxing": "GeTe, GeTe at 3.0 Å", "hse06_gap_eV": 0.28, "spin_orbit_coupling_included": true, "bare_ionisation_energy_eV": 4.35, "bare_electron_affinity_eV": 4.07}, "fit": "3 cells of GeTe(100) on 5 of MoTe₂(0001), with [001] along [1-100], in 54.4 Å² and 108 atoms; the film is strained by +3.3% and −0.6% in the plane and +0.1% along its normal", "values": {"valence_offset_eV": 0.77, "conduction_offset_eV": -0.15, "work_of_separation_J_per_m2": 0.38, "shortest_distance_across_A": 3.79, "interface_dipole_eV": -0.01, "alignment": "straddling (type I), with the lower conduction edge in GeTe and the higher valence edge in GeTe"}, "standard_errors": {}, "definitions": {"valence_offset_eV": "The film's valence edge less the substrate's.", "conduction_offset_eV": "The film's conduction edge less the substrate's.", "work_of_separation_J_per_m2": "The energy to part the interface into two relaxed slabs, with the film still strained.", "shortest_distance_across_A": "The shortest distance between an atom of the substrate and one of the film.", "interface_dipole_eV": "How far joining raises the film's levels against the substrate's, from where a common vacuum level puts them."}, "search": ["the learned potential PET-MAD, with D3's dispersion, relaxed 32 placings, and has a work of separation of 0.37 J/m² for this one", "MoTe₂ ends, before relaxing and in one cell of its face, in Te, Mo at 1.8 Å", "GeTe ends, before relaxing and in one cell of its face, in GeTe, GeTe at 3.0 Å"], "other_endings": [], "bonding": "shortest distance across 3.79 Å (Ge–Te, the film's atom first); contacts within 1.17 times their covalent radii and 0.7 Å of both atoms' shortest: none", "structure": {"cell_A": [[0.0, 6.142, 0.0], [-8.865, -3.071, 0.0], [0.0, 0.0, 64.0]], "symbols": "Te Mo Te Te Mo Te Te Mo Te Te Mo Te Te Mo Te Te Mo Te Te Mo Te Te Mo Te Te Mo Te Te Mo Te Te Mo Te Te Mo Te Te Mo Te Te Mo Te Te Mo Te Te Mo Te Te Mo Te Te Mo Te Te Mo Te Te Mo Te Ge Te Ge Te Ge Te Ge Te Ge Te Ge Te Ge Te Ge Te Ge Te Ge Te Ge Te Ge Te Ge Te Ge Te Ge Te Ge Te Ge Te Ge Te Ge Te Ge Te Ge Te Ge Te Ge Te Ge Te", "substrate_atoms": 60, "positions_from_the_learned_potential_A": [[-5.32, 1.02, 7.41], [-7.1, 2.05, 9.2], [-5.32, 1.02, 10.99], [-7.09, 2.05, 14.47], [-5.32, 1.02, 16.27], [-7.09, 2.05, 18.06], [-5.32, 1.02, 21.59], [-7.09, 2.05, 23.39], [-5.32, 1.02, 25.18], [-7.12, 2.04, 28.65], [-5.34, 1.02, 30.44], [-7.12, 2.03, 32.24], [-1.78, 1.02, 7.41], [-3.55, 2.05, 9.2], [-1.78, 1.02, 10.99], [-3.55, 2.05, 14.47], [-1.77, 1.02, 16.27], [-3.55, 2.05, 18.06], [-1.77, 1.02, 21.59], [-3.55, 2.05, 23.39], [-1.77, 1.02, 25.18], [-3.57, 2.04, 28.65], [-1.8, 1.01, 30.45], [-3.58, 2.05, 32.24], [-3.55, 4.09, 7.41], [-5.33, -1.02, 9.2], [-3.55, 4.09, 10.99], [-5.32, -1.02, 14.47], [-3.55, 4.09, 16.27], [-5.32, -1.02, 18.06], [-3.55, 4.09, 21.59], [-5.32, -1.02, 23.39], [-3.55, 4.09, 25.18], [-5.34, -1.03, 28.65], [-3.57, 4.09, 30.44], [-5.33, -1.02, 32.23], [-7.1, -2.05, 7.41], [-0.01, 2.05, 9.2], [-7.1, -2.05, 10.99], [0.0, 2.05, 14.47], [-7.09, -2.05, 16.27], [0.0, 2.05, 18.06], [-7.09, -2.05, 21.59], [0.0, 2.05, 23.39], [-7.09, -2.05, 25.18], [-0.02, 2.03, 28.66], [-7.11, -2.06, 30.45], [-0.02, 2.02, 32.24], [-0.0, 4.09, 7.41], [-1.78, 5.12, 9.2], [-0.01, 4.09, 10.99], [-1.77, 5.12, 14.47], [0.0, 4.09, 16.27], [-1.77, 5.12, 18.06], [0.0, 4.09, 21.59], [-1.77, 5.12, 23.39], [0.0, 4.09, 25.18], [-1.79, 5.11, 28.65], [-0.02, 4.08, 30.45], [-1.79, 5.1, 32.24], [-3.13, 0.8, 56.44], [-3.0, 3.57, 56.59], [-3.09, 3.82, 53.77], [-3.0, 0.51, 53.66], [-3.05, 0.64, 50.61], [-3.05, 3.71, 50.61], [-3.05, 3.71, 47.64], [-3.05, 0.64, 47.64], [-3.05, 0.64, 44.66], [-3.05, 3.71, 44.66], [-3.05, 3.71, 41.69], [-3.05, 0.64, 41.69], [-3.1, 0.75, 38.55], [-2.98, 3.59, 38.61], [-3.14, 3.89, 35.82], [-3.0, 0.52, 35.73], [-0.17, 3.88, 56.44], [-0.04, 0.5, 56.59], [-0.14, 0.75, 53.77], [-0.04, 3.58, 53.66], [-0.09, 3.71, 50.61], [-0.09, 0.64, 50.61], [-0.09, 0.64, 47.64], [-0.09, 3.71, 47.64], [-0.09, 3.71, 44.66], [-0.09, 0.64, 44.66], [-0.09, 0.64, 41.69], [-0.09, 3.71, 41.69], [-0.14, 3.83, 38.55], [-0.04, 0.53, 38.61], [-0.19, 0.84, 35.81], [-0.04, 3.62, 35.75], [-6.08, 3.88, 56.44], [-5.95, 0.5, 56.59], [-6.05, 0.75, 53.77], [-5.95, 3.58, 53.66], [-6.0, 3.71, 50.61], [-6.0, 0.64, 50.61], [-6.0, 0.64, 47.64], [-6.0, 3.71, 47.64], [-6.0, 3.71, 44.66], [-6.0, 0.64, 44.66], [-6.0, 0.64, 41.69], [-6.0, 3.71, 41.69], [-6.05, 3.82, 38.55], [-5.94, 0.52, 38.61], [-6.1, 0.83, 35.81], [-5.95, 3.59, 35.73]], "relaxed_positions_A": [[-5.32, 1.02, 7.41], [-7.1, 2.05, 9.2], [-5.32, 1.02, 10.99], [-7.09, 2.05, 14.47], [-5.32, 1.02, 16.27], [-7.09, 2.05, 18.06], [-5.32, 1.02, 21.59], [-7.09, 2.05, 23.39], [-5.32, 1.02, 25.18], [-7.09, 2.05, 28.65], [-5.32, 1.03, 30.44], [-7.09, 2.04, 32.24], [-1.78, 1.02, 7.41], [-3.55, 2.05, 9.2], [-1.78, 1.02, 10.99], [-3.55, 2.05, 14.47], [-1.77, 1.02, 16.27], [-3.55, 2.05, 18.06], [-1.77, 1.02, 21.59], [-3.55, 2.05, 23.39], [-1.77, 1.02, 25.18], [-3.54, 2.05, 28.65], [-1.77, 1.02, 30.45], [-3.55, 2.07, 32.23], [-3.55, 4.09, 7.41], [-5.33, -1.02, 9.2], [-3.55, 4.09, 10.99], [-5.32, -1.02, 14.47], [-3.55, 4.09, 16.27], [-5.32, -1.02, 18.06], [-3.55, 4.09, 21.59], [-5.32, -1.02, 23.39], [-3.55, 4.09, 25.18], [-5.32, -1.02, 28.65], [-3.54, 4.11, 30.44], [-5.31, -1.0, 32.23], [-7.1, -2.05, 7.41], [-0.01, 2.05, 9.2], [-7.1, -2.05, 10.99], [0.0, 2.05, 14.47], [-7.09, -2.05, 16.27], [0.0, 2.05, 18.06], [-7.09, -2.05, 21.59], [0.0, 2.05, 23.39], [-7.09, -2.05, 25.18], [0.01, 2.04, 28.66], [-7.08, -2.05, 30.45], [0.01, 2.03, 32.24], [-0.0, 4.09, 7.41], [-1.78, 5.12, 9.2], [-0.01, 4.09, 10.99], [-1.77, 5.12, 14.47], [0.0, 4.09, 16.27], [-1.77, 5.12, 18.06], [0.0, 4.09, 21.59], [-1.77, 5.12, 23.39], [0.0, 4.09, 25.18], [-1.76, 5.12, 28.65], [0.0, 4.09, 30.45], [-1.77, 5.11, 32.24], [-3.13, 0.75, 56.45], [-3.0, 3.52, 56.61], [-3.09, 3.77, 53.79], [-3.0, 0.46, 53.68], [-3.05, 0.59, 50.63], [-3.05, 3.66, 50.63], [-3.05, 3.66, 47.65], [-3.05, 0.59, 47.65], [-3.05, 0.59, 44.68], [-3.05, 3.66, 44.68], [-3.05, 3.66, 41.7], [-3.05, 0.59, 41.7], [-2.99, 0.78, 38.56], [-3.04, 3.61, 38.63], [-2.98, 3.92, 35.86], [-3.05, 0.54, 35.75], [-0.17, 3.82, 56.45], [-0.04, 0.44, 56.61], [-0.14, 0.69, 53.79], [-0.04, 3.53, 53.68], [-0.09, 3.66, 50.63], [-0.09, 0.59, 50.63], [-0.09, 0.59, 47.65], [-0.09, 3.66, 47.65], [-0.09, 3.66, 44.68], [-0.09, 0.59, 44.68], [-0.09, 0.59, 41.7], [-0.09, 3.66, 41.7], [-0.03, 3.86, 38.56], [-0.09, 0.55, 38.63], [-0.03, 0.87, 35.85], [-0.09, 3.64, 35.76], [-6.08, 3.82, 56.45], [-5.95, 0.44, 56.61], [-6.05, 0.69, 53.79], [-5.95, 3.53, 53.68], [-6.0, 3.66, 50.63], [-6.0, 0.59, 50.63], [-6.0, 0.59, 47.65], [-6.0, 3.66, 47.65], [-6.0, 3.66, 44.68], [-6.0, 0.59, 44.68], [-6.0, 0.59, 41.7], [-6.0, 3.66, 41.7], [-5.95, 3.85, 38.56], [-6.0, 0.54, 38.63], [-5.95, 0.85, 35.86], [-6.0, 3.61, 35.75]], "largest_force_eV_per_A": 0.049}, "run_times": ["structure search with the learned potential PET-MAD and D3 (108 atoms): 147 s on 16 vCPUs (AMD EPYC).", "r²SCAN+rVV10 potentials and edges of a bulk crystal in our DFT code, 2 runs (2 to 6 atoms): 3 to 4 s each on 16 vCPUs (AMD EPYC).", "HSE06 band edges of a bulk crystal in our DFT code, 2 runs (2 to 6 atoms): 5 to 31 s each on 16 vCPUs (AMD EPYC, Intel Xeon).", "r²SCAN+rVV10 relaxation of a slab in our DFT code, 3 runs (48 to 108 atoms): 39 to 952 s each on 16 vCPUs (AMD EPYC).", "r²SCAN+rVV10 single point of a slab in our DFT code, 3 runs (48 to 108 atoms): 49 to 296 s each on 16 vCPUs (AMD EPYC, Intel Xeon)."]}